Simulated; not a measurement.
{"formula": "AlB12C2", "space_group": "Cm", "property": "effective masses", "method": {"name": "r²SCAN without spin–orbit coupling or phonons, as the bare bands' conductivity masses, averaged over each edge's carriers at 300 K", "program": "The DFT code and BoltzTraP2 26.3.1", "known_error": "We have no test on magnets, whose masses depend strongly on the functional."}, "notes": ["A carrier's mass is the harmonic mean over directions.", "The distance to the next band is the least at one k-point, among the states within 0.1 eV of the edge.", "The moments are held in their order, which a real crystal may have lost at 300 K. Another order, even of nearly the same energy, can halve or double a heavy mass.", "The remaining notes are on the crystal's structure and ground state.", "r²SCAN can choose the wrong magnetic order, or give one to a crystal that really has none."], "caution": "Some of these results are doubtful; see the notes after them.", "structure": {"cell": {"a": 9.069, "b": 5.619, "c": 5.238, "beta": 120.59}, "sites": [["Al", "2a", 0, 0, 0], ["B", "2a", 0.2217, 0, 0.9607], ["B", "2a", 0.4064, 0, 0.6266], ["B", "2a", 0.4152, 0, 0.9626], ["B", "2a", 0.6026, 0, 0.6141], ["B", "4b", 0.0729, 0.3374, 0.2889], ["B", "4b", 0.2487, 0.1628, 0.3082], ["B", "4b", 0.3444, 0.2561, 0.0981], ["B", "4b", 0.47, 0.2593, 0.4977], ["C", "2a", 0.0351, 0, 0.6713], ["C", "2a", 0.7712, 0, 0.9207]], "relaxed_in": "r²SCAN", "starting_structure": "a guess, made by putting other elements into another crystal's structure, and relaxing or resizing it with learned potentials"}, "values": {"electron_mass_mₑ": 0.84, "electron_masses_by_direction_mₑ": {"at 24° from the normal to the ab plane": 0.57, "at 24° from a": 0.96, "along b": 1.3}, "electron_density_of_states_mass_mₑ": 1.6, "effective_density_of_conduction_states_at_300_K_per_cm3": 5.2e+19, "distance_to_the_next_conduction_band_of_its_spin_eV": 1.82, "hole_mass_mₑ": 0.55, "hole_masses_by_direction_mₑ": {"at 2° from a": 0.36, "along b": 0.56, "at 2° from the normal to the ab plane": 1.2}, "hole_density_of_states_mass_mₑ": 1.1, "effective_density_of_valence_states_at_300_K_per_cm3": 2.9e+19, "distance_to_the_next_valence_band_of_its_spin_eV": 0.83}, "ground_state": {"method": "r²SCAN", "program": "dft", "energy_above_hull_meV_per_atom": 0, "magnetic_order": "antiferromagnetic"}, "notes_on_the_results": {"notes": ["The gap of these bands, 0.33 eV, is well under HSE06's, 0.78, so their edges may be other states than the real ones, or have other shapes.", "The magnetic cell is twice as large as the crystal's primitive cell. That folds the bands, so the next band can be the same one, brought from another wavevector.", "The remaining notes are on the crystal's structure and ground state.", "In r²SCAN, a gap as narrow as this crystal's is often half the real one, or less."]}, "run_times": {"this_property": ["r²SCAN single point with band energies, 7 runs (30 atoms, 192 k-points, spin-polarised): from 15 s (bands at 1 k-point) to 62 s (bands at 320 k-points) on 16 vCPUs (AMD EPYC), summing to 4.8 min.", "BoltzTraP2, band interpolation and Boltzmann transport (30 atoms, 4 bands, 594 irreducible k-points): 29 s on 4 vCPUs (AMD EPYC).", "Together these used 78 vCPU-minutes."]}}